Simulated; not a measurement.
{"material": "Fm-3m SnF₃(111) on Pn-3m Cu₂O(111)", "family": "junctions of semiconductors and insulators", "design": {"substrate": "Cu2O", "film": "SnF3", "fit": 1}, "method": "One abrupt interface between two stoichiometric slabs in vacuum, at 0 K, with the film strained to the substrate. Indices are on the axes of each space group's standard setting. Each crystal was relaxed beforehand in r²SCAN+rVV10 in VASP. The learned potential PET-MAD ranked its faces and endings, and with D3 chose the arrangement, and but for magnetic metals and some other magnets set the film's thinning and inner displacements and each slab's far face, which DFT holds as they are. r²SCAN+rVV10 in our DFT code (PAW, 480 eV, dipole correction) relaxed up to 6 Å on each side of the interface, and the same atoms of each slab alone, for up to three pairs of endings. The values are those of the pair with the highest work of separation less the cost of its two cuts, which is the potential's less what the bare slabs gain in DFT. Band edges are those of the unstrained bulk crystals in HSE06, plus any spin–orbit shift from r²SCAN in VASP, lined up by the atoms' potentials in each slab's middle, and followed to the interface along any field there.", "check_against_measurements": {"summary": "The valence offsets were compared with published measurements on 103 pairs, whatever face was measured, and the conduction offsets on 40, many of them derived from measured gaps. They were 0.91 and 0.93 eV off (root mean square). Half of the valence offsets were within 0.38 eV, but 19 missed by over 1 eV, and the worst by 3.9 eV. Sorted afterwards, those with a face that is said to be made neutral by a partly filled plane, or with a warning of a field, did no better than predicting no change, and those with a gap of over 6 eV were about 1.2 eV off. The work and the dipole are unchecked. About a fifth of the library was added after this comparison: most of its magnets, ordered alloys and semimetals, every crystal of over 24 atoms, and those with Pr, Nd or a noble gas.", "properties": {"valence offset": {"bar": "missed, with a mean error in a change of 0.92 eV, against a bar of 0.35 and 1.76 for predicting no change", "least_change_taken_as_resolved": "0.95 eV"}, "conduction offset": {"bar": "missed, with a mean error in a change of 0.70 eV, against a bar of 0.35 and 1.42 for predicting no change", "least_change_taken_as_resolved": "0.95 eV"}}}, "known_limit": "Our DFT code often warns that a k-mesh, which is shifted off Γ, lacks the crystal's symmetry. For 107 bulk crystals with that warning, the HSE06 gaps were within 0.1 eV of VASP's. Its effect on the slabs is untested.", "warnings": ["Nothing tests how far the two crystals would react in time, or whether this interface could be grown. Other faces, endings or oxygen contents can give very different values."], "caution": "Some of these results are doubtful; see the notes after them.", "substrate": {"formula": "Cu2O", "space_group": "Pn-3m", "lattice_lengths_A": [4.24, 4.24, 4.24], "face": "(111)", "cells_in_the_ending": 1, "outer_planes_before_relaxing": "O, Cu₄ at 0.6 Å, O at 1.2 Å, O at 2.4 Å", "on_the_relaxed_bare_face": "each element's outermost atom lies at a depth of 0.0 Å for O and 0.6 Å for Cu", "hse06_gap_eV": 1.95, "r2scan_rvv10_gap_without_spin_orbit_coupling_eV": 0.79, "spin_orbit_coupling_included": true, "bare_ionisation_energy_eV": 5.67, "bare_electron_affinity_eV": 3.72}, "film": {"formula": "SnF3", "space_group": "Fm-3m", "lattice_lengths_A": [8.683, 8.683, 8.683], "face": "(111)", "cells_in_the_ending": 2, "outer_planes_before_relaxing": "Sn, F₆ at 1.4 Å, Sn₂ at 2.5 Å", "on_the_relaxed_bare_face": "each element's outermost atom lies at a depth of 0.0 Å for F and 0.3 Å for Sn", "note": "The lattice lengths are the unstrained crystal's, and the bare levels the strained film's.", "hse06_gap_eV": 3.97, "r2scan_rvv10_gap_without_spin_orbit_coupling_eV": 3.2, "spin_orbit_coupling_included": true, "bare_ionisation_energy_eV": 7.72, "bare_electron_affinity_eV": 3.75}, "fit": "2 cells of SnF₃(111) on 2 of Cu₂O(111), with [1-10] along [10-1], in 62.3 Å² and 172 atoms; the film is strained by −2.3% and −2.3% in the plane and +4.0% along its normal", "values": {"valence_offset_eV": -2.35, "conduction_offset_eV": -0.34, "work_of_separation_J_per_m2": 0.65, "shortest_distance_across_A": 1.94, "interface_dipole_eV": -0.31, "alignment": "staggered (type II), with the lower conduction edge in SnF₃ and the higher valence edge in Cu₂O"}, "standard_errors": {}, "definitions": {"valence_offset_eV": "The film's valence edge less the substrate's.", "conduction_offset_eV": "The film's conduction edge less the substrate's.", "work_of_separation_J_per_m2": "The energy to part the interface into two relaxed slabs, with the film still strained.", "shortest_distance_across_A": "The shortest distance between an atom of the substrate and one of the film.", "interface_dipole_eV": "How far joining raises the film's levels against the substrate's, from where a common vacuum level puts them."}, "search": ["the learned potential PET-MAD, with D3's dispersion, relaxed 32 placings, and has a work of separation of 0.72 J/m² for this one", "Cu₂O ends, before relaxing and in one cell of its face, in O, Cu₄ at 0.6 Å, O at 1.2 Å, O at 2.4 Å", "SnF₃(111) is made neutral by a partly filled outer plane, and ends, before relaxing and in 2 cells of its face, in Sn, F₆ at 1.4 Å, Sn₂ at 2.5 Å"], "other_endings": [], "bonding": "shortest distance across 1.94 Å (F–Cu, the film's atom first); contacts within 1.17 times their covalent radii and 0.7 Å of both atoms' shortest: F–Cu 3.2 per nm² at 1.94–1.95 Å, Sn–O 1.6 per nm² at 2.12 Å, Sn–Cu 1.6 per nm² at 2.75 Å", "structure": {"cell_A": [[5.996, 0.0, 0.0], [0.0, 10.385, 0.0], [0.0, 0.0, 53.76]], "symbols": "O Cu Cu Cu Cu O O Cu Cu Cu Cu O O Cu Cu Cu Cu O O Cu Cu Cu Cu O O Cu Cu Cu Cu O O Cu Cu Cu Cu O O Cu Cu Cu Cu O O Cu Cu Cu Cu O O Cu Cu Cu Cu O O Cu Cu Cu Cu O O Cu Cu Cu Cu O O Cu Cu Cu Cu O O Cu Cu Cu Cu O O Cu Cu Cu Cu O O Cu Cu Cu Cu O O Cu Cu Cu Cu O O Cu Cu Cu Cu O O Cu Cu Cu Cu O Sn F F F F F F Sn Sn F F F F F F Sn Sn F F F F F F Sn Sn F F F F F F Sn Sn F F F F F F Sn Sn F F F F F F Sn Sn F F F F F F Sn Sn F F F F F F Sn", "substrate_atoms": 108, "positions_from_the_learned_potential_A": [[3.0, 1.24, 6.9], [0.07, 2.38, 7.78], [4.49, 0.47, 7.57], [1.52, 0.44, 7.55], [2.97, 2.92, 7.57], [6.0, 9.9, 8.06], [5.98, 3.45, 9.35], [0.0, 10.16, 9.89], [1.47, 2.62, 10.02], [4.5, 2.6, 10.01], [2.99, 10.37, 9.92], [2.99, 1.71, 10.53], [0.0, 0.0, 11.73], [3.0, 1.73, 12.34], [4.5, 4.33, 12.34], [1.5, 4.33, 12.34], [6.0, 1.73, 12.34], [6.0, 3.46, 12.95], [3.0, 1.73, 14.18], [6.0, 3.46, 14.79], [4.5, 0.87, 14.79], [1.5, 0.87, 14.79], [3.0, 3.46, 14.79], [0.0, 0.0, 15.4], [0.0, 3.46, 16.62], [0.0, 0.0, 17.24], [1.5, 2.6, 17.24], [4.5, 2.6, 17.24], [3.0, -0.0, 17.24], [3.0, 1.73, 17.85], [0.0, 0.0, 19.07], [3.0, 1.73, 19.68], [4.5, 4.33, 19.68], [1.5, 4.33, 19.68], [0.0, 1.73, 19.68], [0.0, 3.46, 20.3], [3.0, 1.73, 21.52], [0.0, 3.46, 22.13], [4.5, 0.87, 22.13], [1.5, 0.87, 22.13], [3.0, 3.46, 22.13], [6.0, 10.38, 22.72], [5.99, 3.49, 23.95], [0.04, 10.37, 24.55], [1.49, 2.59, 24.54], [4.5, 2.61, 24.58], [3.02, 10.37, 24.58], [3.0, 1.72, 25.17], [0.1, 10.37, 26.38], [2.7, 1.94, 26.99], [4.42, 4.29, 26.77], [1.36, 4.33, 26.81], [0.02, 1.81, 26.76], [5.89, 3.49, 27.41], [0.0, 6.44, 6.9], [3.06, 7.57, 7.78], [1.49, 5.67, 7.57], [4.52, 5.64, 7.55], [5.97, 8.12, 7.57], [3.0, 4.71, 8.06], [2.98, 8.65, 9.35], [3.0, 4.97, 9.89], [4.47, 7.81, 10.02], [1.5, 7.8, 10.01], [5.99, 5.18, 9.92], [5.98, 6.91, 10.53], [3.0, 5.19, 11.73], [0.0, 6.92, 12.34], [1.5, 9.52, 12.34], [4.5, 9.52, 12.34], [3.0, 6.92, 12.34], [3.0, 8.65, 12.95], [0.0, 6.92, 14.18], [3.0, 8.65, 14.79], [1.5, 6.06, 14.79], [4.5, 6.06, 14.79], [6.0, 8.65, 14.79], [3.0, 5.19, 15.4], [3.0, 8.65, 16.62], [3.0, 5.19, 17.24], [4.5, 7.79, 17.24], [1.5, 7.79, 17.24], [0.0, 5.19, 17.24], [0.0, 6.92, 17.85], [3.0, 5.19, 19.07], [0.0, 6.92, 19.68], [1.5, 9.52, 19.68], [4.5, 9.52, 19.68], [3.0, 6.92, 19.68], [3.0, 8.65, 20.3], [0.0, 6.92, 21.52], [3.0, 8.65, 22.13], [1.5, 6.06, 22.13], [4.5, 6.06, 22.13], [0.0, 8.65, 22.13], [3.0, 5.19, 22.72], [3.02, 8.63, 23.96], [2.95, 5.22, 24.55], [4.52, 7.78, 24.6], [1.53, 7.79, 24.66], [0.01, 5.23, 24.57], [0.02, 6.94, 25.28], [2.89, 5.24, 26.37], [5.73, 6.59, 27.08], [1.66, 9.49, 26.81], [4.55, 9.42, 26.71], [3.01, 7.0, 26.92], [3.1, 8.7, 27.66], [1.49, 8.43, 46.82], [0.11, 6.82, 45.99], [3.34, 7.63, 45.98], [1.21, 9.01, 44.76], [2.76, 0.02, 46.21], [0.15, 0.29, 46.44], [4.1, 5.06, 46.86], [1.37, 0.71, 44.97], [4.4, 6.03, 45.25], [2.66, 5.45, 44.45], [5.42, 4.59, 44.33], [1.6, 2.65, 45.13], [5.88, 0.87, 43.67], [2.62, 0.7, 43.43], [4.72, 7.12, 43.66], [1.35, 4.14, 43.04], [4.38, 9.49, 42.91], [5.74, 3.23, 41.54], [3.0, 3.28, 41.51], [1.39, 6.04, 41.51], [2.74, 8.42, 41.54], [0.0, 8.48, 41.51], [4.39, 0.84, 41.51], [1.38, 7.64, 40.35], [4.37, 2.45, 40.35], [3.01, 1.66, 39.16], [5.75, 1.61, 39.19], [1.36, 9.24, 39.18], [0.01, 6.86, 39.16], [2.75, 6.81, 39.19], [4.36, 4.05, 39.18], [1.38, 0.72, 37.74], [4.38, 5.91, 37.74], [5.74, 10.15, 36.33], [3.0, 10.21, 36.29], [1.39, 2.58, 36.3], [2.74, 4.96, 36.33], [0.0, 5.01, 36.29], [4.39, 7.77, 36.3], [1.38, 4.18, 35.14], [4.37, 9.37, 35.14], [3.01, 8.59, 33.95], [5.75, 8.54, 33.98], [1.36, 5.78, 33.97], [0.01, 3.39, 33.95], [2.75, 3.34, 33.98], [4.36, 0.59, 33.97], [1.39, 7.43, 32.55], [4.41, 2.42, 32.6], [5.7, 6.04, 31.7], [2.94, 5.76, 31.93], [0.04, 0.76, 31.8], [2.86, 0.97, 31.53], [1.25, 3.2, 31.03], [4.43, 3.93, 30.3], [1.28, 1.4, 30.39], [4.2, 5.84, 30.4], [2.76, 5.94, 29.11], [5.53, 6.45, 28.98], [2.63, 1.77, 28.9], [5.8, 1.34, 29.13], [1.67, 9.85, 29.83], [3.9, 7.85, 30.65], [3.88, 9.67, 29.42]], "relaxed_positions_A": [[3.0, 1.24, 6.9], [0.07, 2.38, 7.78], [4.49, 0.47, 7.57], [1.52, 0.44, 7.55], [2.97, 2.92, 7.57], [6.0, 9.9, 8.06], [5.98, 3.45, 9.35], [0.0, 10.16, 9.89], [1.47, 2.62, 10.02], [4.5, 2.6, 10.01], [2.99, 10.37, 9.92], [2.99, 1.71, 10.53], [0.0, 0.0, 11.73], [3.0, 1.73, 12.34], [4.5, 4.33, 12.34], [1.5, 4.33, 12.34], [6.0, 1.73, 12.34], [6.0, 3.46, 12.95], [3.0, 1.73, 14.18], [6.0, 3.46, 14.79], [4.5, 0.87, 14.79], [1.5, 0.87, 14.79], [3.0, 3.46, 14.79], [0.0, 0.0, 15.4], [0.0, 3.46, 16.62], [0.0, 0.0, 17.24], [1.5, 2.6, 17.24], [4.5, 2.6, 17.24], [3.0, 0.0, 17.24], [3.0, 1.73, 17.85], [0.0, 0.0, 19.07], [3.0, 1.73, 19.68], [4.5, 4.33, 19.68], [1.5, 4.33, 19.68], [0.0, 1.73, 19.68], [0.0, 3.46, 20.3], [3.0, 1.73, 21.52], [0.0, 3.46, 22.13], [4.5, 0.87, 22.13], [1.5, 0.87, 22.13], [3.0, 3.46, 22.13], [6.0, 10.38, 22.73], [5.99, 3.5, 23.95], [0.04, 10.4, 24.56], [1.5, 2.59, 24.54], [4.5, 2.61, 24.56], [3.02, 10.37, 24.56], [3.0, 1.72, 25.17], [0.06, 10.41, 26.4], [2.71, 1.92, 27.0], [4.43, 4.28, 26.85], [1.36, 4.32, 26.88], [-0.0, 1.84, 26.81], [5.9, 3.5, 27.54], [0.0, 6.44, 6.9], [3.06, 7.57, 7.78], [1.49, 5.67, 7.57], [4.52, 5.64, 7.55], [5.97, 8.12, 7.57], [3.0, 4.71, 8.06], [2.98, 8.65, 9.35], [3.0, 4.97, 9.89], [4.47, 7.81, 10.02], [1.5, 7.8, 10.01], [5.99, 5.18, 9.92], [5.98, 6.91, 10.53], [3.0, 5.19, 11.73], [0.0, 6.92, 12.34], [1.5, 9.52, 12.34], [4.5, 9.52, 12.34], [3.0, 6.92, 12.34], [3.0, 8.65, 12.95], [0.0, 6.92, 14.18], [3.0, 8.65, 14.79], [1.5, 6.06, 14.79], [4.5, 6.06, 14.79], [6.0, 8.65, 14.79], [3.0, 5.19, 15.4], [3.0, 8.65, 16.62], [3.0, 5.19, 17.24], [4.5, 7.79, 17.24], [1.5, 7.79, 17.24], [0.0, 5.19, 17.24], [0.0, 6.92, 17.85], [3.0, 5.19, 19.07], [0.0, 6.92, 19.68], [1.5, 9.52, 19.68], [4.5, 9.52, 19.68], [3.0, 6.92, 19.68], [3.0, 8.65, 20.3], [0.0, 6.92, 21.52], [3.0, 8.65, 22.13], [1.5, 6.06, 22.13], [4.5, 6.06, 22.13], [0.0, 8.65, 22.13], [3.0, 5.2, 22.73], [3.01, 8.63, 23.96], [2.95, 5.19, 24.55], [4.52, 7.78, 24.6], [1.52, 7.78, 24.64], [-0.0, 5.24, 24.58], [0.01, 6.95, 25.29], [2.9, 5.2, 26.38], [5.76, 6.58, 27.1], [1.61, 9.53, 26.85], [4.52, 9.43, 26.68], [2.99, 6.96, 26.93], [3.06, 8.68, 27.63], [1.49, 8.39, 46.8], [0.11, 6.78, 45.97], [3.35, 7.59, 45.96], [1.21, 8.97, 44.74], [2.76, -0.02, 46.19], [0.15, 0.24, 46.42], [4.1, 5.02, 46.84], [1.37, 0.67, 44.95], [4.4, 5.99, 45.23], [2.67, 5.41, 44.43], [5.43, 4.55, 44.31], [1.6, 2.61, 45.11], [5.88, 0.83, 43.65], [2.62, 0.66, 43.41], [4.72, 7.08, 43.63], [1.35, 4.1, 43.02], [4.38, 9.45, 42.89], [5.74, 3.19, 41.52], [3.0, 3.24, 41.48], [1.4, 6.0, 41.49], [2.75, 8.38, 41.52], [0.0, 8.44, 41.48], [4.39, 0.8, 41.49], [1.38, 7.6, 40.33], [4.38, 2.41, 40.33], [3.01, 1.62, 39.14], [5.75, 1.57, 39.17], [1.36, 9.2, 39.16], [0.01, 6.81, 39.14], [2.75, 6.77, 39.17], [4.36, 4.01, 39.16], [1.38, 0.68, 37.72], [4.38, 5.87, 37.72], [5.74, 10.11, 36.3], [3.0, 10.17, 36.27], [1.4, 2.54, 36.28], [2.75, 4.92, 36.3], [0.0, 4.97, 36.27], [4.39, 7.73, 36.28], [1.38, 4.14, 35.11], [4.38, 9.33, 35.11], [3.01, 8.55, 33.93], [5.75, 8.5, 33.96], [1.36, 5.74, 33.95], [0.01, 3.35, 33.93], [2.75, 3.3, 33.96], [4.36, 0.55, 33.95], [1.4, 7.37, 32.51], [4.43, 2.36, 32.54], [5.69, 6.05, 31.74], [2.94, 5.79, 31.96], [0.07, 0.78, 31.88], [2.87, 0.97, 31.59], [1.24, 3.18, 31.07], [4.42, 3.94, 30.38], [1.28, 1.38, 30.41], [4.21, 5.86, 30.4], [2.73, 5.94, 29.16], [5.53, 6.48, 29.02], [2.62, 1.76, 28.94], [5.74, 1.33, 29.25], [1.67, 9.83, 29.89], [3.89, 7.85, 30.69], [3.88, 9.62, 29.34]], "largest_force_eV_per_A": 0.073}, "notes_on_the_results": {"warnings": ["SnF₃'s bare levels, and so the dipole, are those of its partly filled plane, and may be far from a real surface's. So may the line-up, where the crystals hardly bond.", "The joined cell has rearranged, moving an atom of F in SnF₃ by 2.3 Å, and another search could end elsewhere.", "Alone, the slab of SnF₃ has rearranged, moving an atom of F by 2.2 Å. Its bare levels are that slab's, and the work is measured against it.", "In the joined cell, through much of the slab of SnF₃, some distances between neighbours have changed by about 0.8 Å beyond any strain, so it may no longer have the structure that is named."]}, "run_times": ["structure search with the learned potential PET-MAD and D3 (172 atoms): 720 s on 16 vCPUs (AMD EPYC).", "r²SCAN+rVV10 potentials and edges of a bulk crystal in our DFT code, 2 runs (6 to 8 atoms): 5 to 6 s each on 16 vCPUs (AMD EPYC).", "HSE06 band edges of a bulk crystal in our DFT code, 2 runs (6 to 8 atoms): 7 to 9 s each on 16 vCPUs (AMD EPYC).", "r²SCAN+rVV10 relaxation of a slab in our DFT code, 3 runs (64 to 172 atoms): 53 to 833 s each on 16 vCPUs (AMD EPYC).", "r²SCAN+rVV10 single point of a slab in our DFT code, 3 runs (64 to 172 atoms): 47 to 232 s each on 16 vCPUs (AMD EPYC, Intel Xeon)."]}